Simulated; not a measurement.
{"material": "P6₃/mmc InSe(0001) on Immm CsO(011)", "family": "junctions of semiconductors and insulators", "design": {"substrate": "CsO", "film": "InSe", "fit": 1}, "method": "One abrupt interface between two stoichiometric slabs in vacuum, at 0 K, with the film strained to the substrate. Indices are on the axes of each space group's standard setting. Each crystal was relaxed beforehand in r²SCAN+rVV10 in VASP. The learned potential PET-MAD ranked its faces and endings, and with D3 chose the arrangement, and but for magnetic metals and some other magnets set the film's thinning and inner displacements and each slab's far face, which DFT holds as they are. r²SCAN+rVV10 in our DFT code (PAW, 480 eV, dipole correction) relaxed up to 6 Å on each side of the interface, and the same atoms of each slab alone, for up to three pairs of endings. The values are those of the pair with the highest work of separation less the cost of its two cuts, which is the potential's less what the bare slabs gain in DFT. Band edges are those of the unstrained bulk crystals in HSE06, plus any spin–orbit shift from r²SCAN in VASP, lined up by the atoms' potentials in each slab's middle, and followed to the interface along any field there.", "check_against_measurements": {"summary": "The valence offsets were compared with published measurements on 103 pairs, whatever face was measured, and the conduction offsets on 40, many of them derived from measured gaps. They were 0.91 and 0.93 eV off (root mean square). Half of the valence offsets were within 0.38 eV, but 19 missed by over 1 eV, and the worst by 3.9 eV. Sorted afterwards, those with a face that is said to be made neutral by a partly filled plane, or with a warning of a field, did no better than predicting no change, and those with a gap of over 6 eV were about 1.2 eV off. The work and the dipole are unchecked. About a fifth of the library was added after this comparison: most of its magnets, ordered alloys and semimetals, every crystal of over 24 atoms, and those with Pr, Nd or a noble gas.", "properties": {"valence offset": {"bar": "missed, with a mean error in a change of 0.92 eV, against a bar of 0.35 and 1.76 for predicting no change", "least_change_taken_as_resolved": "0.95 eV"}, "conduction offset": {"bar": "missed, with a mean error in a change of 0.70 eV, against a bar of 0.35 and 1.42 for predicting no change", "least_change_taken_as_resolved": "0.95 eV"}}}, "known_limit": "Our DFT code often warns that a k-mesh, which is shifted off Γ, lacks the crystal's symmetry. For 107 bulk crystals with that warning, the HSE06 gaps were within 0.1 eV of VASP's. Its effect on the slabs is untested.", "warnings": ["Nothing tests how far the two crystals would react in time, or whether this interface could be grown. Other faces, endings or oxygen contents can give very different values."], "caution": "Some of these results are doubtful; see the notes after them.", "substrate": {"formula": "CsO", "space_group": "Immm", "lattice_lengths_A": [4.281, 6.384, 7.485], "face": "(011)", "cells_in_the_ending": 1, "outer_planes_before_relaxing": "Cs, O at 0.6 Å, O at 1.8 Å, Cs at 2.4 Å", "on_the_relaxed_bare_face": "each element's outermost atom lies at a depth of 0.0 Å for Cs and 0.7 Å for O", "hse06_gap_eV": 3.23, "r2scan_rvv10_gap_without_spin_orbit_coupling_eV": 2.08, "spin_orbit_coupling_included": true, "bare_ionisation_energy_eV": 2.47, "bare_electron_affinity_eV": -0.76}, "film": {"formula": "InSe", "space_group": "P6_3/mmc", "lattice_lengths_A": [4.026, 4.026, 16.911], "face": "(0001)", "cells_in_the_ending": 1, "outer_planes_before_relaxing": "Se, In at 1.3 Å", "on_the_relaxed_bare_face": "each element's outermost atom lies at a depth of 0.0 Å for Se and 1.3 Å for In", "note": "The lattice lengths are the unstrained crystal's, and the bare levels the strained film's.", "hse06_gap_eV": 1.12, "r2scan_rvv10_gap_without_spin_orbit_coupling_eV": 0.81, "spin_orbit_coupling_included": true, "bare_ionisation_energy_eV": 5.7, "bare_electron_affinity_eV": 4.57}, "fit": "6 cells of InSe(0001) on 4 of CsO(011), with [1-210] along [3-11], in 84.2 Å² and 136 atoms; the film is strained by +2.8% and −2.7% in the plane and +0.0% along its normal", "values": {"valence_offset_eV": -0.78, "conduction_offset_eV": -2.89, "work_of_separation_J_per_m2": 0.27, "shortest_distance_across_A": 3.61, "interface_dipole_eV": 2.45, "alignment": "staggered (type II), with the lower conduction edge in InSe and the higher valence edge in CsO"}, "standard_errors": {"valence_offset_eV": 0.2, "conduction_offset_eV": 0.2, "interface_dipole_eV": 0.2}, "definitions": {"valence_offset_eV": "The film's valence edge less the substrate's.", "conduction_offset_eV": "The film's conduction edge less the substrate's.", "work_of_separation_J_per_m2": "The energy to part the interface into two relaxed slabs, with the film still strained.", "shortest_distance_across_A": "The shortest distance between an atom of the substrate and one of the film.", "interface_dipole_eV": "How far joining raises the film's levels against the substrate's, from where a common vacuum level puts them.", "standard_errors": "Rough allowances for tied endings, a field in a slab, charge in r²SCAN's bands or a semimetal's gap on the k-mesh. They aren't statistical, and leave out the method's own error."}, "search": ["the learned potential PET-MAD, with D3's dispersion, relaxed 32 placings, and has a work of separation of 0.47 J/m² for this one", "CsO ends, before relaxing and in one cell of its face, in Cs, O at 0.6 Å, O at 1.8 Å, Cs at 2.4 Å", "InSe ends, before relaxing and in one cell of its face, in Se, In at 1.3 Å"], "other_endings": [], "bonding": "shortest distance across 3.61 Å (Se–Cs, the film's atom first); contacts within 1.17 times their covalent radii and 0.7 Å of both atoms' shortest: Se–Cs 8.3 per nm² at 3.61–4.21 Å", "structure": {"cell_A": [[-6.421, 4.919, 0.0], [-4.281, -9.837, 0.0], [0.0, 0.0, 56.0]], "symbols": "Cs O O Cs Cs O O Cs Cs O O Cs Cs O O Cs Cs O O Cs Cs O O Cs Cs O O Cs Cs O O Cs Cs O O Cs Cs O O Cs Cs O O Cs Cs O O Cs Cs O O Cs Cs O O Cs Cs O O Cs Cs O O Cs Se In In Se Se In In Se Se In In Se Se In In Se Se In In Se Se In In Se Se In In Se Se In In Se Se In In Se Se In In Se Se In In Se Se In In Se Se In In Se Se In In Se Se In In Se Se In In Se Se In In Se Se In In Se", "substrate_atoms": 64, "positions_from_the_learned_potential_A": [[-6.44, -3.34, 6.57], [-6.44, -0.27, 7.29], [-4.3, -4.17, 8.41], [-4.29, -1.16, 9.05], [-4.28, -4.02, 11.51], [-4.28, -1.01, 12.15], [-4.28, -0.03, 13.3], [-6.42, -1.94, 13.93], [-6.42, -4.8, 16.37], [-6.42, -1.78, 17.01], [-6.42, -0.81, 18.15], [-4.28, -2.71, 18.79], [-6.38, -0.64, 21.27], [-4.28, -2.6, 21.81], [-4.25, -1.62, 22.92], [-6.42, -3.32, 23.85], [-2.16, -3.34, 6.57], [-2.16, -0.27, 7.29], [-6.44, 0.74, 8.41], [-6.43, 3.76, 9.05], [-6.42, 0.9, 11.51], [-6.42, 3.91, 12.15], [-6.42, 4.89, 13.3], [-2.14, -1.94, 13.93], [-2.14, -4.8, 16.37], [-2.14, -1.78, 17.01], [-2.14, -0.81, 18.15], [-6.42, 2.21, 18.79], [-2.11, -0.63, 21.31], [-6.37, 2.32, 21.82], [-6.38, 3.3, 22.93], [-2.11, -3.47, 23.71], [-4.3, 1.58, 6.57], [-8.58, -5.18, 7.29], [-2.16, 0.74, 8.41], [-6.43, -6.08, 9.05], [-2.14, 0.9, 11.51], [-6.42, -5.93, 12.15], [-6.42, -4.95, 13.3], [-4.28, 2.98, 13.93], [-4.28, 0.12, 16.37], [-4.28, 3.13, 17.01], [-8.56, -5.73, 18.15], [-6.42, -7.63, 18.79], [-8.51, -5.58, 21.33], [-6.41, -7.55, 21.88], [-6.39, -6.56, 22.99], [-4.25, 1.52, 23.91], [-4.3, -8.26, 6.57], [-4.3, -5.18, 7.29], [-8.58, -4.17, 8.41], [-8.57, -1.16, 9.05], [-8.56, -4.02, 11.51], [-8.56, -1.01, 12.15], [-8.56, -0.03, 13.3], [-4.28, -6.86, 13.93], [-4.28, -9.72, 16.37], [-4.28, -6.7, 17.01], [-4.28, -5.73, 18.15], [-8.56, -2.71, 18.79], [-4.31, -5.58, 21.3], [-8.55, -2.58, 21.81], [-8.55, -1.56, 22.89], [-4.21, -8.33, 23.85], [-8.84, -2.16, 49.43], [-10.12, -4.1, 48.16], [-10.11, -4.11, 45.37], [-8.84, -2.16, 44.1], [-10.09, -4.12, 40.97], [-8.82, -2.18, 39.7], [-8.82, -2.17, 36.91], [-10.09, -4.11, 35.65], [-8.83, -2.15, 32.51], [-10.1, -4.1, 31.27], [-10.1, -4.11, 28.45], [-8.81, -2.18, 27.13], [-2.06, -2.98, 49.43], [-3.34, -4.92, 48.16], [-3.33, -4.93, 45.37], [-2.06, -2.98, 44.1], [-3.32, -4.94, 40.97], [-2.04, -3.0, 39.7], [-2.04, -2.99, 36.91], [-3.32, -4.93, 35.65], [-2.05, -2.97, 32.51], [-3.32, -4.92, 31.28], [-3.3, -4.96, 28.48], [-2.04, -2.97, 27.23], [-1.71, 1.12, 49.43], [-2.98, -0.82, 48.16], [-2.97, -0.83, 45.37], [-1.7, 1.12, 44.1], [-2.96, -0.84, 40.97], [-1.69, 1.1, 39.7], [-1.69, 1.11, 36.91], [-2.96, -0.83, 35.65], [-1.7, 1.13, 32.51], [-2.97, -0.81, 31.27], [-2.99, -0.81, 28.47], [-1.71, 1.13, 27.16], [-5.63, -4.62, 49.43], [-6.91, -6.56, 48.16], [-6.9, -6.57, 45.37], [-5.62, -4.62, 44.1], [-6.88, -6.58, 40.97], [-5.61, -4.64, 39.7], [-5.61, -4.63, 36.91], [-6.88, -6.57, 35.65], [-5.62, -4.61, 32.51], [-6.9, -6.56, 31.27], [-6.91, -6.55, 28.46], [-5.58, -4.63, 27.18], [-5.27, -0.52, 49.43], [-6.55, -2.46, 48.16], [-6.54, -2.47, 45.37], [-5.27, -0.52, 44.1], [-6.53, -2.48, 40.97], [-5.25, -0.54, 39.7], [-5.25, -0.53, 36.91], [-6.53, -2.47, 35.65], [-5.26, -0.51, 32.51], [-6.54, -2.45, 31.27], [-6.53, -2.47, 28.46], [-5.27, -0.53, 27.13], [-4.92, 3.58, 49.43], [-6.19, 1.64, 48.16], [-6.18, 1.63, 45.37], [-4.91, 3.58, 44.1], [-6.17, 1.62, 40.97], [-4.9, 3.56, 39.7], [-4.9, 3.57, 36.91], [-6.17, 1.63, 35.65], [-4.91, 3.59, 32.51], [-6.17, 1.64, 31.27], [-6.14, 1.64, 28.47], [-4.9, 3.59, 27.12]], "relaxed_positions_A": [[-6.44, -3.34, 6.57], [-6.44, -0.27, 7.29], [-4.3, -4.17, 8.41], [-4.29, -1.16, 9.05], [-4.28, -4.02, 11.51], [-4.28, -1.01, 12.15], [-4.28, -0.03, 13.3], [-6.42, -1.94, 13.93], [-6.42, -4.8, 16.37], [-6.42, -1.78, 17.01], [-6.42, -0.81, 18.15], [-4.28, -2.71, 18.79], [-6.39, -0.65, 21.23], [-4.28, -2.6, 21.87], [-4.26, -1.58, 22.93], [-6.42, -3.36, 23.78], [-2.16, -3.34, 6.57], [-2.16, -0.27, 7.29], [-6.44, 0.74, 8.41], [-6.43, 3.76, 9.05], [-6.42, 0.9, 11.51], [-6.42, 3.91, 12.15], [-6.42, 4.89, 13.3], [-2.14, -1.94, 13.93], [-2.14, -4.8, 16.37], [-2.14, -1.78, 17.01], [-2.14, -0.81, 18.15], [-6.42, 2.21, 18.79], [-2.12, -0.64, 21.28], [-6.38, 2.32, 21.88], [-6.39, 3.34, 22.95], [-2.13, -3.5, 23.67], [-4.3, 1.58, 6.57], [-8.58, -5.18, 7.29], [-2.16, 0.74, 8.41], [-6.43, -6.08, 9.05], [-2.14, 0.9, 11.51], [-6.42, -5.93, 12.15], [-6.42, -4.95, 13.3], [-4.28, 2.98, 13.93], [-4.28, 0.12, 16.37], [-4.28, 3.13, 17.01], [-8.56, -5.73, 18.15], [-6.42, -7.63, 18.79], [-8.52, -5.58, 21.28], [-6.4, -7.55, 21.94], [-6.4, -6.51, 22.98], [-4.26, 1.48, 23.84], [-4.3, -8.26, 6.57], [-4.3, -5.18, 7.29], [-8.58, -4.17, 8.41], [-8.57, -1.16, 9.05], [-8.56, -4.02, 11.51], [-8.56, -1.01, 12.15], [-8.56, -0.03, 13.3], [-4.28, -6.86, 13.93], [-4.28, -9.72, 16.37], [-4.28, -6.7, 17.01], [-4.28, -5.73, 18.15], [-8.56, -2.71, 18.79], [-4.31, -5.59, 21.26], [-8.55, -2.59, 21.87], [-8.55, -1.54, 22.9], [-4.23, -8.36, 23.8], [-8.84, -2.17, 49.4], [-10.12, -4.11, 48.14], [-10.11, -4.12, 45.34], [-8.84, -2.17, 44.08], [-10.1, -4.13, 40.94], [-8.82, -2.19, 39.68], [-8.82, -2.18, 36.88], [-10.1, -4.12, 35.62], [-8.83, -2.16, 32.49], [-10.1, -4.11, 31.23], [-10.1, -4.1, 28.44], [-8.82, -2.16, 27.13], [-2.06, -2.99, 49.4], [-3.34, -4.93, 48.14], [-3.33, -4.94, 45.34], [-2.06, -2.99, 44.08], [-3.32, -4.95, 40.94], [-2.04, -3.01, 39.68], [-2.05, -3.0, 36.88], [-3.32, -4.94, 35.62], [-2.05, -2.98, 32.49], [-3.32, -4.93, 31.24], [-3.3, -4.95, 28.47], [-2.04, -2.96, 27.24], [-1.71, 1.11, 49.4], [-2.98, -0.83, 48.14], [-2.98, -0.84, 45.34], [-1.7, 1.11, 44.08], [-2.96, -0.85, 40.94], [-1.69, 1.09, 39.68], [-1.69, 1.1, 36.88], [-2.96, -0.84, 35.62], [-1.7, 1.12, 32.49], [-2.97, -0.82, 31.24], [-3.0, -0.8, 28.46], [-1.71, 1.12, 27.17], [-5.63, -4.63, 49.4], [-6.91, -6.57, 48.14], [-6.9, -6.58, 45.34], [-5.63, -4.63, 44.08], [-6.89, -6.59, 40.94], [-5.61, -4.65, 39.68], [-5.61, -4.64, 36.88], [-6.89, -6.58, 35.62], [-5.62, -4.62, 32.49], [-6.89, -6.57, 31.23], [-6.92, -6.56, 28.45], [-5.6, -4.64, 27.19], [-5.28, -0.53, 49.4], [-6.55, -2.47, 48.14], [-6.54, -2.48, 45.34], [-5.27, -0.53, 44.08], [-6.53, -2.49, 40.94], [-5.25, -0.55, 39.68], [-5.26, -0.54, 36.88], [-6.53, -2.48, 35.62], [-5.26, -0.52, 32.49], [-6.54, -2.47, 31.23], [-6.53, -2.47, 28.45], [-5.28, -0.53, 27.13], [-4.92, 3.57, 49.4], [-6.19, 1.63, 48.14], [-6.19, 1.62, 45.34], [-4.91, 3.57, 44.08], [-6.17, 1.61, 40.94], [-4.9, 3.55, 39.68], [-4.9, 3.56, 36.88], [-6.17, 1.62, 35.62], [-4.91, 3.58, 32.49], [-6.17, 1.63, 31.23], [-6.14, 1.64, 28.45], [-4.91, 3.6, 27.13]], "largest_force_eV_per_A": 0.018}, "notes_on_the_results": {"warnings": ["The slab of InSe carries a field, by which its levels are put 0.15 eV lower at the interface than in its middle. The values are less sure for that.", "In r²SCAN's narrower gaps the two crystals' bands overlap, so charge that passes between them may make the offsets too small."]}, "run_times": ["structure search with the learned potential PET-MAD and D3 (136 atoms): 225 s on 16 vCPUs (AMD EPYC).", "r²SCAN+rVV10 potentials and edges of a bulk crystal in our DFT code, 2 runs (4 to 8 atoms): 8 to 12 s each on 16 vCPUs (AMD EPYC, Intel Xeon).", "HSE06 band edges of a bulk crystal in our DFT code, 2 runs (4 to 8 atoms): 8 to 14 s each on 16 vCPUs (AMD EPYC, Intel Xeon).", "r²SCAN+rVV10 relaxation of a slab in our DFT code, 3 runs (64 to 136 atoms): 30 to 498 s each on 16 vCPUs (AMD EPYC).", "r²SCAN+rVV10 single point of a slab in our DFT code, 3 runs (64 to 136 atoms): 45 to 245 s each on 16 vCPUs (AMD EPYC, Intel Xeon)."]}